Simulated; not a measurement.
{"property": "nucleation of a metal on a surface: a small cluster, flat against heaped", "metal": "Cu", "atoms": 2, "substrate": "Si(100)-(2×1), with one OH and one H on each dimer, and every OH on the same side of the row", "series": ["Cu clusters on Si(100)-(2×1), with one OH and one H on each dimer, and every OH on the same side of the row, by the number of atoms", "Clusters of 2 atoms on Si(100)-(2×1), with one OH and one H on each dimer, and every OH on the same side of the row, by the metal", "Clusters of 2 Cu atoms, by the substrate"], "slab": "The slab was cut from the bulk crystal, with 7 atomic layers and an H-capped back. The lowest 2 layers and their H are held. Its cell has 84 atoms.", "method": "Plane-wave PAW DFT, with a dipole correction, a 2×2 k-mesh shifted off Γ and 0.03 eV of Gaussian smearing, from which the energies are extrapolated to none. r²SCAN+rVV10 (cutoff 570 eV) chose the structures. PBEsol (510 eV) and rev-vdW-DF2 (510 eV) relaxed those again wherever they give a value, with no wider search. All are on r²SCAN+rVV10's lattice. HSE06+D3(BJ) (510 eV) gives single points on r²SCAN+rVV10's structures. In the DFT code each final energy had a search for lower electronic states with collinear spins, which doesn't try every magnetic order. There is no spin–orbit, zero-point or thermal term, and no vibrations were calculated. The free atom is in each method's lowest state, which needn't be the real atom's.", "search": "The learned potentials PET-MAD-S v1.6.0 and PET-OMat-S v1.0.0 (with D3) and a third one relaxed 406 random, grown and altered starts, some of them as deep as the lone adatom, and any that split or came within 4.3 Å of its periodic image was dropped. r²SCAN+rVV10 at 450 eV on a 1×1 k-mesh shifted off Γ began to relax 25 of their low structures, and went on with 8, of which 4 had the full settings. A potential also chose some of the relaxations' steps, but every structure here ends on DFT's own forces (at most 0.06 eV/Å, or 0.08 in the other relaxed methods).", "definitions": "A cluster is heaped if an atom sits on top of others, or stands over 1.2 Å above one and clearly further from the slab, so an upright one counts. Any other is called flat, and can be tilted, puckered or even three-dimensional. Either may be a saddle. One under which a bond of the slab has parted counts apart, as reacted. Reactions, alloying and defects weren't searched for. But for their difference, the energies are of the lower of flat and heaped, and a positive binding is a gain.", "known_errors": "This method missed our own marks against measurements. In r²SCAN+rVV10, dimers' binding on metals had a median error of 47% (0.09 eV; always guessing the measured median gives 34%), too strong in 6 of 14, with the right sign in 10 of 11 changes over 0.1 eV. Lone atoms' binding, nearly all on metals, had a median error of 26% (0.53 eV; always guessing the measured median gives 15%), too strong in 21 of 26, with the right sign in 48 of 62 changes over 0.1 eV. Whether the flat cluster of six is the lower gave the observed wetting in 50 of 59 pairs, and wrongly said 'wets' in 9 and 'does not wet' in 0, while guessing that metals alone are wetted gets 50. No nitride, silica or passivated face was among these. A search of twice the effort from another seed, on 25 random pairs of this sort, ended over 0.1 eV lower for 8 of 129 structures and as much higher for 1 (by at most 1.2 eV, or 11% of that one's binding against free atoms). It found 6 forms that the first hadn't, and missed 3. With a denser mesh (and a metal one layer thicker) or a wider sheet, the binding per atom of 12 clusters of four against free atoms moved by at most 0.09 eV (2%). Heaped less flat moved by at most 0.11 eV (10% of its mean size), but for one case whose new search missed the lowest heap, by 2.0 eV.", "doubts": ["Some of these results are doubtful; see the notes after them."], "note": "Its heaped form reaches 2.1 Å deeper than the flat one, into the surface or a hollow of it, and so isn't a mound on top.", "energies_eV": {"heaped less flat, for the whole cluster (positive if flat is lower)": {"r²SCAN+rVV10": 0.28, "PBEsol": 0.14, "rev-vdW-DF2": 0.38, "HSE06+D3(BJ)": 0.27}, "binding per atom, against lone adatoms": {"r²SCAN+rVV10": 0.25, "PBEsol": 0.06, "rev-vdW-DF2": 0.39, "HSE06+D3(BJ)": 0.3}, "binding of the last atom, against a lone adatom": {"r²SCAN+rVV10": 0.49, "PBEsol": 0.12, "rev-vdW-DF2": 0.78, "HSE06+D3(BJ)": 0.6}, "energy per atom over the bulk metal": {"r²SCAN+rVV10": 1.56, "PBEsol": 1.38, "rev-vdW-DF2": 1.38}, "binding per atom, against free atoms": {"r²SCAN+rVV10": 2.58, "PBEsol": 2.7, "rev-vdW-DF2": 2.22, "HSE06+D3(BJ)": 2.13}}, "agreement_on_the_sign": {"heaped less flat, for the whole cluster (positive if flat is lower)": "all 4 methods agree", "binding per atom, against lone adatoms": "all 4 methods agree"}, "structures_in_r²SCAN+rVV10": {"surface_cell_ang": [[10.87, 0.0], [0.0, 10.87]], "flat": {"shape": "a line", "raised_atoms": 0, "distances_between_neighbours_ang": [2.26], "each_atom's_nearest_in_the_slab_ang": ["O 2.07", "H 1.72, Si 2.32, Si 2.39"], "heights_over_the_clean_slab's_highest_atom_but_H_ang": [-0.49, -0.64], "largest_move_of_a_slab_atom_but_H_ang": 0.34, "bader_charge_e": 0.04, "atoms'_Hirshfeld_moments_muB": [0.0, 0.0], "moment_of_the_cell_muB": 0.0, "highest_filled_and_lowest_empty_level_on_the_mesh_from_the_vacuum_eV": [-4.85, -3.61], "binding_within_the_cluster_lifted_off_and_frozen_eV": 2.23, "binding_of_that_frozen_cluster_to_the_slab_eV": 2.92, "distance_to_its_periodic_image_ang": 8.7, "atoms_from_its_middle_ang": ["Cu 1.11 -0.18 0.07", "Cu -1.11 0.18 -0.07"], "nearest_slab_atoms_ang": ["H -2.75 0.07 0.43", "O 3.10 -0.01 0.60", "Si -3.20 0.48 -1.04", "Si -1.27 1.37 -2.14", "H -0.14 -2.13 0.81", "Si 1.47 -1.42 -2.02", "Si 3.45 -0.54 -1.00", "H 3.52 0.82 0.87", "H -0.04 2.90 0.47", "O 0.04 -3.08 0.64", "Si -0.41 3.22 -0.95", "Si 0.57 -3.32 -0.91"]}, "heaped": {"shape": "a line", "raised_atoms": 1, "distances_between_neighbours_ang": [2.29], "each_atom's_nearest_in_the_slab_ang": ["Si 2.35, Si 2.37, Si 2.38, Si 2.41, Si 2.44", "H 1.75, Si 2.27"], "heights_over_the_clean_slab's_highest_atom_but_H_ang": [-2.75, -0.92], "largest_move_of_a_slab_atom_but_H_ang": 0.37, "bader_charge_e": -0.15, "atoms'_Hirshfeld_moments_muB": [0.0, 0.0], "moment_of_the_cell_muB": 0.0, "highest_filled_and_lowest_empty_level_on_the_mesh_from_the_vacuum_eV": [-3.93, -3.38], "binding_within_the_cluster_lifted_off_and_frozen_eV": 2.21, "binding_of_that_frozen_cluster_to_the_slab_eV": 2.66, "distance_to_its_periodic_image_ang": 10.0, "atoms_from_its_middle_ang": ["Cu 0.56 -0.40 -0.91", "Cu -0.56 0.40 0.91"], "nearest_slab_atoms_ang": ["H -1.49 1.64 1.73", "Si -1.91 2.11 0.27", "Si 1.92 -1.83 0.37", "Si 2.89 0.04 -0.86", "Si 0.12 -2.74 -0.96", "Si 1.40 1.53 -2.10", "Si -1.37 -1.24 -2.14", "Si 0.04 0.13 -3.53", "Si -2.74 0.21 -0.87", "O 1.44 -1.71 1.97", "Si -0.04 2.96 -0.88"]}}, "states_in_HSE06+D3(BJ)": {"flat": {"moment_of_the_cell_muB": 0.0, "highest_filled_and_lowest_empty_level_on_the_mesh_from_the_vacuum_eV": [-4.89, -3.45]}, "heaped": {"moment_of_the_cell_muB": 0.0, "highest_filled_and_lowest_empty_level_on_the_mesh_from_the_vacuum_eV": [-3.98, -3.2]}, "clean slab": {"band_edges_from_the_vacuum_on_a_2x2_mesh_through_Gamma_eV": [-5.15, -3.41]}, "D3's_part_of_heaped_less_flat_which_can_jump_with_coordination_eV": -0.18}, "lone_adatom": {"binding_against_the_free_atom_eV": {"r²SCAN+rVV10": 2.33, "PBEsol": 2.64, "rev-vdW-DF2": 1.83, "HSE06+D3(BJ)": 1.83}, "in_r²SCAN+rVV10": {"each_atom's_nearest_in_the_slab_ang": ["Si 2.37, Si 2.37, Si 2.40, Si 2.40, Si 2.41, Si 2.51"], "heights_over_the_clean_slab's_highest_atom_but_H_ang": [-3.03], "largest_move_of_a_slab_atom_but_H_ang": 0.09, "bader_charge_e": -0.01, "atoms'_Hirshfeld_moments_muB": [0.0], "moment_of_the_cell_muB": 0.0, "work_function_eV": 3.44}}, "free_atom's_unpaired_electrons": {"r²SCAN+rVV10": 1.0, "PBEsol": 1.0, "rev-vdW-DF2": 1.0, "HSE06+D3(BJ)": 1.0}, "bulk_metal_cohesive_energy_eV": {"r²SCAN+rVV10": 4.14, "PBEsol": 4.08, "rev-vdW-DF2": 3.6}, "clean_slab_in_r²SCAN+rVV10": {"band_edges_from_the_vacuum_on_a_2x2_mesh_through_Gamma_eV": [-4.86, -3.55]}, "notes_on_the_results": {"doubts": ["The lone adatom lies 3.0 Å below the slab's highest atom but H, and so in the surface or a hollow of it.", "An atom of the flat cluster lies 0.6 Å below the slab's highest atom but H, and so in the surface or a hollow of it.", "An atom of the heaped cluster lies 2.8 Å below the slab's highest atom but H, and so in the surface or a hollow of it.", "In r²SCAN+rVV10 the lone adatom has sunk into the surface, while 2 of the 2 atoms of the cluster that the energies use lie over 1.5 Å higher. So its bindings against lone adatoms include the cost of bringing those up, and don't say how atoms bind when they meet on top of the surface."]}, "run_times": ["relaxations with a learned potential, and not DFT, 6 runs (85 to 86 atoms): 1 to 9 s each on one shared H100.", "search for a cluster's structures on the learned potential PET-MAD-S v1.6.0, 2 runs (85 to 86 atoms): 394 to 613 s each on 8 vCPUs (AMD EPYC).", "search for a cluster's structures on the learned potential PET-OMat-S v1.0.0, 2 runs (85 to 86 atoms): 602 to 735 s each on 8 vCPUs (AMD EPYC).", "r²SCAN+rVV10 points of a first look at a cluster, in the DFT code, 14 runs (85 to 86 atoms): 54 to 243 s each on 8 vCPUs (AMD EPYC, AMD EPYC 9755, Intel Xeon).", "r²SCAN+rVV10 points of a first look at a cluster (first steps chosen on PET-MAD-S v1.6.0, corrected to them), in the DFT code, 11 runs (85 to 86 atoms): 91 to 314 s each on 8 vCPUs (AMD EPYC, Intel Xeon).", "r²SCAN+rVV10 points of a first look at a cluster (first steps chosen on PET-OMat-S v1.0.0, corrected to them), in the DFT code, 8 runs (85 to 86 atoms): 81 to 276 s each on 8 vCPUs (AMD EPYC, AMD EPYC 9755, Intel Xeon).", "r²SCAN+rVV10 points that relax a cluster, in the DFT code, 3 runs (85 to 86 atoms): 82 to 97 s each on 8 vCPUs (AMD EPYC 9755, Intel Xeon).", "r²SCAN+rVV10 points that relax a cluster (first steps chosen on PET-OMat-S v1.0.0, corrected to them), in the DFT code, 4 runs (85 to 86 atoms): 42 to 127 s each on 8 vCPUs (AMD EPYC, AMD EPYC 9755, Intel Xeon).", "r²SCAN+rVV10 points that relax a cluster (first steps chosen on PET-MAD-S v1.6.0, corrected to them), in the DFT code, 5 runs (85 to 86 atoms): 127 to 229 s each on 8 vCPUs (Intel Xeon).", "r²SCAN+rVV10 points that relax a cluster, with the search for lower states, in the DFT code, 3 runs (85 to 86 atoms): 156 to 677 s each on 16 vCPUs (AMD EPYC, Intel Xeon).", "r²SCAN+rVV10 points that relax a cluster, with the search for lower states (first steps chosen on PET-MAD-S v1.6.0, corrected to them), in the DFT code, 2 runs (85 to 86 atoms): 219 to 408 s each on 16 vCPUs (AMD EPYC, Intel Xeon).", "r²SCAN+rVV10 points that relax a cluster, with the search for lower states (first steps chosen on PET-OMat-S v1.0.0, corrected to them), in the DFT code (86 atoms): 159 s on 16 vCPUs (AMD EPYC).", "search for a cluster's structures at the lone adatom's depth, on the learned potential PET-MAD-S v1.6.0 (86 atoms): 107 s on 16 vCPUs (Intel Xeon).", "search for a cluster's structures at the lone adatom's depth, on the learned potential PET-OMat-S v1.0.0 (86 atoms): 219 s on 16 vCPUs (AMD EPYC).", "PBEsol points that relax a cluster, with the search for lower states, in the DFT code, 2 runs (85 to 86 atoms): 95 to 146 s each on 16 vCPUs (Intel Xeon).", "rev-vdW-DF2 points that relax a cluster, with the search for lower states, in the DFT code, 2 runs (85 to 86 atoms): 178 to 300 s each on 16 vCPUs (AMD EPYC, Intel Xeon).", "HSE06+D3(BJ) single point of a cluster on its slab, with the search for lower states, in the DFT code, 3 runs (85 to 86 atoms): 36 to 38 s each on one H100.", "r²SCAN+rVV10 single points of a cluster lifted off its slab, with the search for lower states, in the DFT code, 2 runs (2 atoms): 48 to 97 s each on 8 vCPUs (AMD EPYC 9755, Intel Xeon).", "PBEsol points that relax a cluster, with the search for lower states (first steps chosen on PET-MAD-S v1.6.0, corrected to them), in the DFT code (86 atoms): 145 s on 16 vCPUs (AMD EPYC 9755).", "rev-vdW-DF2 points that relax a cluster, with the search for lower states (first steps chosen on PET-MAD-S v1.6.0, corrected to them), in the DFT code (86 atoms): 142 s on 16 vCPUs (AMD EPYC).", "r²SCAN+rVV10 relaxation of a clean slab (84 atoms): 147 s on 16 vCPUs (Intel Xeon).", "test of whether clusters break a slab's bonds, on the learned potential PET-MAD-S v1.6.0 (88 atoms): 337 s on 4 vCPUs (AMD EPYC).", "test of whether clusters break a slab's bonds, on the learned potential PET-OMat-S v1.0.0 (88 atoms): 338 s on 4 vCPUs (AMD EPYC).", "drawing of a cluster's random starts, 14 runs (85 to 90 atoms): 2 to 4 s each on 4 vCPUs (AMD EPYC, Intel Xeon).", "PBEsol relaxation of a clean slab, 2 runs (84 atoms): 34 to 53 s each on 16 vCPUs (AMD EPYC, Intel Xeon Platinum 8488C).", "rev-vdW-DF2 relaxation of a clean slab, 2 runs (84 atoms): 42 to 206 s each on 16 vCPUs (AMD EPYC, Intel Xeon 6975P-C).", "r²SCAN+rVV10 single point of a clean slab, with the search for lower states, in the DFT code (84 atoms): 63 s on 16 vCPUs (AMD EPYC).", "r²SCAN+rVV10 states of a free atom in the DFT code (1 atoms): 40 s on 8 vCPUs (AMD EPYC).", "r²SCAN+rVV10 relaxation of a bulk metal in the DFT code (1 atoms): 10 s on 8 vCPUs (AMD EPYC).", "r²SCAN+rVV10 single point of a clean slab, for its band edges, in the DFT code (84 atoms): 10 s on 32 vCPUs (AMD EPYC).", "PBEsol single point of a clean slab, with the search for lower states, in the DFT code (84 atoms): 29 s on 16 vCPUs (AMD EPYC).", "PBEsol states of a free atom in the DFT code (1 atoms): 11 s on 8 vCPUs (AMD EPYC).", "PBEsol relaxation of a bulk metal in the DFT code (1 atoms): 8 s on 8 vCPUs (AMD EPYC).", "rev-vdW-DF2 single point of a clean slab, with the search for lower states, in the DFT code (84 atoms): 103 s on 16 vCPUs (AMD EPYC 9755).", "rev-vdW-DF2 states of a free atom in the DFT code (1 atoms): 20 s on 8 vCPUs (AMD EPYC).", "rev-vdW-DF2 relaxation of a bulk metal in the DFT code (1 atoms): 8 s on 8 vCPUs (AMD EPYC).", "HSE06+D3(BJ) single point of a clean slab, with the search for lower states, in the DFT code (84 atoms): 336 s on 32 vCPUs (AMD EPYC).", "HSE06+D3(BJ) states of a free atom in the DFT code (1 atoms): 29 s on 8 vCPUs (AMD EPYC).", "HSE06+D3(BJ) single point of a clean slab, for its band edges, in the DFT code (84 atoms): 23 s on 32 vCPUs (AMD EPYC)."]}